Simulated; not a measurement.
{"formula": "SrCuAl2", "space_group": "Cmcm", "property": "Bader charges", "method": {"name": "r²SCAN, with Bader's analysis of the density", "program": "our DFT code", "known_error": "In our tests on over 100 crystals, our DFT code's and VASP's mean charges of an element differed by 0.01 e in the median, and by about 0.3 e at most, in perchlorates, where our DFT code's match a calculation with all the electrons."}, "notes": ["A Bader charge is not an oxidation state: in a salt it's usually smaller, and in an alloy it also counts how the atoms share the space.", "Our own script averages the atoms' charges, and gives any maximum of the density on a bond between two like atoms of a non-metal or metalloid to those atoms.", "Electrons between the atoms, as in an electride, count as an atom's unless the density has a maximum there."], "structure": {"cell": {"a": 4.118, "b": 11.641, "c": 7.238}, "sites": [["Sr", "4c", 0, 0.0447, 0.25], ["Cu", "4c", 0, 0.7694, 0.25], ["Al", "8f", 0, 0.3187, 0.0641]], "relaxed_in": "r²SCAN", "starting_structure": "a guess, made by putting other elements into another crystal's structure, and relaxing or resizing it with learned potentials"}, "values": {"mean_charges_e": {"Sr": 1.31, "Cu": -2.3, "Al": 0.49}, "mean_basin_volumes_Å3": {"Sr": 20.8, "Cu": 27.0, "Al": 19.5}}, "ground_state": {"method": "r²SCAN", "program": "our DFT code", "energy_above_hull_meV_per_atom": 0, "magnetic_order": "none"}, "run_times": {"this_property": ["Our DFT code, r²SCAN single point with Bader charges (8 atoms, 540 k-points): 27 s on 4 vCPUs (AMD EPYC)."]}}